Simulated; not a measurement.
{"material": "P-3m1 Ho₂O₂Se(0001) on C2/m MnPS₃(001)", "family": "junctions of semiconductors and insulators", "design": {"substrate": "MnPS3", "film": "Ho2O2Se", "fit": 1}, "method": "One abrupt interface between two stoichiometric slabs in vacuum, at 0 K, with the film strained to the substrate. Indices are on the axes of each space group's standard setting. Each crystal was relaxed beforehand in r²SCAN+rVV10 in VASP. The learned potential PET-MAD ranked its faces and endings, and with D3 chose the arrangement, and but for magnetic metals and some other magnets set the film's thinning and inner displacements and each slab's far face, which DFT holds as they are. r²SCAN+rVV10 in our DFT code (PAW, 480 eV, dipole correction) relaxed up to 6 Å on each side of the interface, and the same atoms of each slab alone, for up to three pairs of endings. The values are those of the pair with the highest work of separation less the cost of its two cuts, which is the potential's less what the bare slabs gain in DFT. Band edges are those of the unstrained bulk crystals in HSE06, plus any spin–orbit shift from r²SCAN in VASP, lined up by the atoms' potentials in each slab's middle, and followed to the interface along any field there.", "check_against_measurements": {"summary": "The valence offsets were compared with published measurements on 103 pairs, whatever face was measured, and the conduction offsets on 40, many of them derived from measured gaps. They were 0.91 and 0.93 eV off (root mean square). Half of the valence offsets were within 0.38 eV, but 19 missed by over 1 eV, and the worst by 3.9 eV. Sorted afterwards, those with a face that is said to be made neutral by a partly filled plane, or with a warning of a field, did no better than predicting no change, and those with a gap of over 6 eV were about 1.2 eV off. The work and the dipole are unchecked. About a fifth of the library was added after this comparison: most of its magnets, ordered alloys and semimetals, every crystal of over 24 atoms, and those with Pr, Nd or a noble gas.", "properties": {"valence offset": {"bar": "missed, with a mean error in a change of 0.92 eV, against a bar of 0.35 and 1.76 for predicting no change", "least_change_taken_as_resolved": "0.95 eV"}, "conduction offset": {"bar": "missed, with a mean error in a change of 0.70 eV, against a bar of 0.35 and 1.42 for predicting no change", "least_change_taken_as_resolved": "0.95 eV"}}}, "known_limit": "Where our DFT code holds a lanthanide's 4f shell in the core, it uses pslibrary's PAW files with an added f projector. That projector was set by agreement with VASP, so a repeat in VASP isn't wholly independent.", "warnings": ["HSE06 can miss a magnet's gap by over 1 eV. It makes those of iron(III)'s and chromium(III)'s oxides too wide, and those of manganese(II)'s compounds too narrow.", "The 4f electrons of Ho are held in the core, as for a trivalent atom, by pslibrary's PAW files with an added f projector that was set by agreement with VASP.", "Nothing tests how far the two crystals would react in time, or whether this interface could be grown. Other faces, endings or oxygen contents can give very different values."], "substrate": {"formula": "MnPS3", "space_group": "C2/m", "lattice_lengths_A": [6.027, 10.438, 6.794], "face": "(001)", "cells_in_the_ending": 1, "outer_planes_before_relaxing": "S₃, P at 0.5 Å, Mn₂ at 1.6 Å, P at 2.7 Å", "on_the_relaxed_bare_face": "each element's outermost atom lies at a depth of 0.0 Å for S, 0.5 Å for P and 1.6 Å for Mn", "space_group_note": "The group is that without the spins. The cell was relaxed in a magnetic order of lower symmetry.", "hse06_gap_eV": 2.99, "r2scan_rvv10_gap_without_spin_orbit_coupling_eV": 1.91, "spin_orbit_coupling_included": false, "bare_ionisation_energy_eV": 6.69, "bare_electron_affinity_eV": 3.7}, "film": {"formula": "Ho2O2Se", "space_group": "P-3m1", "lattice_lengths_A": [3.79, 3.79, 6.744], "face": "(0001)", "cells_in_the_ending": 1, "outer_planes_before_relaxing": "O, Ho at 0.6 Å, Se at 2.5 Å", "on_the_relaxed_bare_face": "each element's outermost atom lies at a depth of 0.0 Å for O, 0.5 Å for Ho and 2.4 Å for Se", "note": "The lattice lengths are the unstrained crystal's, and the bare levels the strained film's.", "hse06_gap_eV": 2.96, "r2scan_rvv10_gap_without_spin_orbit_coupling_eV": 2.48, "spin_orbit_coupling_included": true, "bare_ionisation_energy_eV": 4.83, "bare_electron_affinity_eV": 1.87}, "fit": "7 cells of Ho₂O₂Se(0001) on 3 of MnPS₃(001), with [1-540] along [010], in 94.4 Å² and 195 atoms; the film is strained by +4.1% and +4.1% in the plane and −2.9% along its normal", "values": {"valence_offset_eV": 2.07, "conduction_offset_eV": 2.04, "work_of_separation_J_per_m2": 0.32, "shortest_distance_across_A": 3.04, "interface_dipole_eV": 0.21, "alignment": "staggered (type II), with the lower conduction edge in MnPS₃ and the higher valence edge in Ho₂O₂Se"}, "standard_errors": {}, "definitions": {"valence_offset_eV": "The film's valence edge less the substrate's.", "conduction_offset_eV": "The film's conduction edge less the substrate's.", "work_of_separation_J_per_m2": "The energy to part the interface into two relaxed slabs, with the film still strained.", "shortest_distance_across_A": "The shortest distance between an atom of the substrate and one of the film.", "interface_dipole_eV": "How far joining raises the film's levels against the substrate's, from where a common vacuum level puts them."}, "search": ["the learned potential PET-MAD, with D3's dispersion, relaxed 32 placings, and has a work of separation of 0.44 J/m² for this one", "MnPS₃ ends, before relaxing and in one cell of its face, in S₃, P at 0.5 Å, Mn₂ at 1.6 Å, P at 2.7 Å", "Ho₂O₂Se ends, before relaxing and in one cell of its face, in O, Ho at 0.6 Å, Se at 2.5 Å", "the potential has no spin, and was given Mg in place of Mn and Y in place of Ho", "in the search, magnetic MnPS₃ kept its bulk's structure throughout"], "other_endings": [], "bonding": "shortest distance across 3.04 Å (O–S, the film's atom first); contacts within 1.17 times their covalent radii and 0.7 Å of both atoms' shortest: Ho–S 1.1 per nm² at 3.37 Å", "magnetism": ["bulk MnPS₃ is antiferromagnetic, with 4.4 µB on Mn, which came lowest from 10 collinear starts in VASP's r²SCAN before it was relaxed, though another nearly ties with it; longer and non-collinear orders weren't tried, and the real crystal's may differ", "in our DFT code's spheres, which differ from VASP's, its magnetic atoms nearest the interface have 4.3 µB on Mn, against 4.3 µB on Mn at the bare face; inside the slab they have 4.3 µB on Mn", "MnPS₃'s cells are counted as magnetic ones, and its slab's moments needn't cancel", "with spins started as in the bulk, the joined cell has 0.0 µB, and its parts 0.0"], "moments_of_the_structures_atoms_bohr_magnetons": [0.0, -0.0, 0.0, 0.0, 4.33, -4.33, -0.0, 0.0, 0.0, -0.0, -0.0, 0.0, 0.0, 0.0, 4.33, -4.33, 0.0, -0.0, 0.0, -0.0, -0.0, 0.0, 0.0, 0.0, 4.32, -4.3, -0.0, 0.0, 0.0, 0.0, 0.0, -0.0, 0.0, -0.0, 4.33, -4.33, 0.0, -0.0, 0.0, -0.0, -0.0, 0.0, -0.0, -0.0, 4.33, -4.33, -0.0, 0.0, 0.0, -0.0, 0.0, -0.0, -0.0, -0.0, 4.31, -4.32, 0.0, -0.0, -0.0, 0.0, 0.0, -0.0, 0.0, 0.0, 4.33, -4.33, -0.0, -0.0, 0.0, -0.0, -0.0, 0.0, -0.0, -0.0, 4.33, -4.33, -0.0, -0.0, 0.0, -0.0, -0.0, 0.0, 0.0, -0.0, 4.32, -4.3, -0.0, -0.0, -0.0, -0.0, 0.0, 0.0, -0.0, -0.0, -0.0, -0.0, -0.0, -0.0, -0.0, -0.0, -0.0, -0.0, -0.0, 0.0, -0.0, 0.0, -0.0, -0.0, 0.0, 0.0, 0.0, 0.0, -0.0, -0.0, 0.0, -0.0, 0.0, -0.0, -0.0, -0.0, 0.0, 0.0, -0.0, -0.0, 0.0, 0.0, 0.0, -0.0, 0.0, 0.0, 0.0, -0.0, -0.0, 0.0, 0.0, 0.0, 0.0, -0.0, 0.0, -0.0, 0.0, -0.0, 0.0, 0.0, 0.0, 0.0, -0.0, 0.0, 0.0, 0.0, -0.0, 0.0, -0.0, -0.0, -0.0, 0.0, 0.0, 0.0, 0.0, 0.0, 0.0, 0.0, 0.0, 0.0, -0.0, 0.0, -0.0, -0.0, -0.0, 0.0, 0.0, 0.0, 0.0, -0.0, 0.0, -0.0, 0.0, 0.0, -0.0, 0.0, -0.0, -0.0, -0.0, 0.0, 0.0, 0.0, 0.0, 0.0, -0.0, 0.0, -0.0, -0.0, 0.0, -0.0, 0.0], "structure": {"cell_A": [[0.0, 10.438, 0.0], [-9.041, 5.219, 0.0], [0.0, 0.0, 50.4]], "symbols": "S S S P Mn Mn P S S S S S S P Mn Mn P S S S S S S P Mn Mn P S S S S S S P Mn Mn P S S S S S S P Mn Mn P S S S S S S P Mn Mn P S S S S S S P Mn Mn P S S S S S S P Mn Mn P S S S S S S P Mn Mn P S S S O Ho Se Ho O O Ho Se Ho O O Ho Se Ho O O Ho Se Ho O O Ho Se Ho O O Ho Se Ho O O Ho Se Ho O O Ho Se Ho O O Ho Se Ho O O Ho Se Ho O O Ho Se Ho O O Ho Se Ho O O Ho Se Ho O O Ho Se Ho O O Ho Se Ho O O Ho Se Ho O O Ho Se Ho O O Ho Se Ho O O Ho Se Ho O O Ho Se Ho O O Ho Se Ho O", "substrate_atoms": 90, "positions_from_the_learned_potential_A": [[-9.02, 13.96, 6.57], [-3.0, 6.92, 6.57], [-8.95, 10.44, 6.58], [-6.99, 10.44, 7.09], [-3.98, 8.69, 8.19], [-0.96, 6.96, 8.19], [-0.96, 10.44, 9.29], [-5.03, 10.44, 9.8], [-7.97, 12.13, 9.81], [-1.94, 8.74, 9.81], [-4.02, 8.74, 13.07], [-1.01, 6.92, 13.07], [-6.96, 10.44, 13.08], [-1.98, 5.22, 13.59], [-1.99, 8.69, 14.69], [-8.01, 12.18, 14.69], [-5.0, 10.44, 15.78], [-3.04, 10.44, 16.3], [-2.97, 6.92, 16.3], [-8.99, 13.96, 16.3], [-2.03, 8.74, 19.57], [-8.06, 12.13, 19.57], [-1.96, 5.22, 19.58], [-9.04, 10.44, 20.09], [0.0, 8.69, 21.18], [-3.01, 6.96, 21.18], [-3.02, 10.44, 22.28], [-1.06, 10.44, 22.79], [-0.98, 6.92, 22.8], [-3.99, 8.74, 22.8], [-6.01, 8.74, 6.57], [-9.02, 6.92, 6.57], [-5.93, 5.22, 6.58], [-3.97, 5.22, 7.09], [-0.96, 3.48, 8.19], [-6.99, 6.96, 8.19], [-6.99, 10.44, 9.29], [-2.02, 5.22, 9.8], [-4.95, 6.92, 9.81], [-7.97, 8.74, 9.81], [-1.01, 3.52, 13.07], [-7.04, 6.92, 13.07], [-3.95, 5.22, 13.08], [-8.01, 5.22, 13.59], [-8.01, 8.69, 14.69], [-5.0, 6.96, 14.69], [-1.99, 5.22, 15.78], [-0.03, 5.22, 16.3], [-8.99, 6.92, 16.3], [-5.98, 8.74, 16.3], [-8.06, 8.74, 19.57], [-5.05, 6.92, 19.57], [-7.99, 5.22, 19.58], [-6.02, 5.22, 20.09], [-6.03, 8.69, 21.18], [0.0, 1.74, 21.18], [-0.0, 5.22, 22.28], [-7.08, 10.44, 22.79], [-7.01, 6.92, 22.8], [-0.98, 3.52, 22.8], [-3.0, 3.52, 6.57], [-6.01, 12.13, 6.57], [-2.92, 10.44, 6.58], [-0.96, 10.44, 7.09], [-6.99, 13.91, 8.19], [-3.98, 12.18, 8.19], [-3.98, 5.22, 9.29], [-8.04, 5.22, 9.8], [-1.94, 1.7, 9.81], [-4.95, 3.52, 9.81], [-7.04, 13.96, 13.07], [-4.02, 12.13, 13.07], [-0.93, 10.44, 13.08], [-5.0, 10.44, 13.59], [-5.0, 3.48, 14.69], [-1.99, 1.74, 14.69], [-8.02, 5.22, 15.78], [-6.06, 5.22, 16.3], [-5.98, 12.13, 16.3], [-2.97, 3.52, 16.3], [-5.05, 3.52, 19.57], [-2.03, 1.7, 19.57], [-4.97, 10.44, 19.58], [-3.01, 10.44, 20.09], [-3.01, 3.48, 21.18], [-6.03, 12.18, 21.18], [-6.03, 5.22, 22.28], [-4.07, 5.22, 22.79], [-3.99, 12.13, 22.8], [-7.01, 13.96, 22.8], [-2.69, 10.43, 43.83], [-0.53, 9.68, 43.3], [-0.97, 1.48, 41.34], [-2.68, 10.43, 39.39], [-0.54, 9.68, 38.84], [-2.69, 10.43, 37.17], [-0.54, 9.68, 36.64], [-0.97, 1.48, 34.73], [-2.69, 10.43, 32.82], [-0.54, 9.68, 32.29], [-2.69, 10.43, 30.62], [-0.53, 9.68, 30.06], [-0.96, 1.48, 28.13], [-2.68, 10.43, 26.21], [-0.52, 9.66, 25.73], [-6.56, 9.68, 43.83], [-4.41, 8.93, 43.3], [-4.84, 11.17, 41.34], [-6.56, 9.68, 39.39], [-4.41, 8.94, 38.84], [-6.56, 9.68, 37.17], [-4.41, 8.94, 36.64], [-4.84, 11.17, 34.73], [-6.56, 9.68, 32.82], [-4.41, 8.94, 32.29], [-6.56, 9.68, 30.62], [-4.42, 8.94, 30.06], [-4.85, 11.18, 28.13], [-6.57, 9.69, 26.14], [-4.43, 8.96, 25.76], [-3.98, 6.7, 43.83], [-1.83, 5.95, 43.3], [-2.26, 8.19, 41.34], [-3.98, 6.7, 39.39], [-1.83, 5.95, 38.84], [-3.98, 6.7, 37.17], [-1.83, 5.95, 36.64], [-2.26, 8.19, 34.73], [-3.98, 6.7, 32.82], [-1.83, 5.95, 32.29], [-3.98, 6.7, 30.62], [-1.83, 5.95, 30.06], [-2.26, 8.18, 28.13], [-3.98, 6.68, 26.16], [-1.87, 5.93, 25.7], [-7.85, 5.95, 43.83], [-5.7, 5.21, 43.3], [-6.13, 7.45, 41.34], [-7.85, 5.95, 39.39], [-5.7, 5.21, 38.84], [-7.86, 5.95, 37.17], [-5.7, 5.21, 36.64], [-6.13, 7.44, 34.73], [-7.86, 5.95, 32.82], [-5.7, 5.21, 32.29], [-7.86, 5.95, 30.62], [-5.71, 5.21, 30.06], [-6.14, 7.44, 28.13], [-7.84, 5.96, 26.14], [-5.72, 5.21, 25.69], [-5.27, 13.41, 43.83], [-3.12, 2.22, 43.3], [-3.55, 4.46, 41.34], [-5.27, 13.41, 39.39], [-3.12, 2.23, 38.84], [-5.27, 13.41, 37.17], [-3.12, 2.23, 36.64], [-3.55, 4.46, 34.73], [-5.27, 13.41, 32.82], [-3.12, 2.23, 32.29], [-5.27, 13.41, 30.62], [-3.12, 2.23, 30.06], [-3.56, 4.46, 28.13], [-5.29, 13.41, 26.15], [-3.1, 2.23, 25.72], [-0.1, 7.44, 43.83], [-6.99, 11.92, 43.3], [-7.42, 14.16, 41.34], [-0.1, 7.44, 39.39], [-7.0, 11.92, 38.84], [-0.11, 7.45, 37.17], [-7.0, 11.92, 36.64], [-7.43, 14.16, 34.73], [-0.11, 7.44, 32.82], [-7.0, 11.92, 32.29], [-0.11, 7.45, 30.62], [-7.0, 11.92, 30.06], [-7.42, 14.16, 28.13], [-0.1, 7.46, 26.14], [-7.0, 11.95, 25.69], [-1.4, 3.72, 43.83], [-8.28, 8.19, 43.3], [-8.71, 10.43, 41.34], [-1.39, 3.71, 39.39], [-8.29, 8.19, 38.84], [-1.4, 3.72, 37.17], [-8.29, 8.19, 36.64], [-8.72, 10.43, 34.73], [-1.4, 3.72, 32.82], [-8.29, 8.19, 32.29], [-1.4, 3.72, 30.62], [-8.29, 8.19, 30.06], [-8.72, 10.43, 28.12], [-1.4, 3.71, 26.12], [-8.27, 8.2, 25.68]], "relaxed_positions_A": [[-9.02, 13.96, 6.57], [-3.0, 6.92, 6.57], [-8.95, 10.44, 6.58], [-6.99, 10.44, 7.09], [-3.98, 8.69, 8.19], [-0.96, 6.96, 8.19], [-0.96, 10.44, 9.29], [-5.03, 10.44, 9.8], [-7.97, 12.13, 9.81], [-1.94, 8.74, 9.81], [-4.02, 8.74, 13.07], [-1.01, 6.92, 13.07], [-6.96, 10.44, 13.08], [-1.98, 5.22, 13.59], [-1.99, 8.69, 14.69], [-8.01, 12.18, 14.69], [-5.0, 10.44, 15.78], [-3.04, 10.44, 16.3], [-2.97, 6.92, 16.3], [-8.99, 13.96, 16.3], [-2.02, 8.74, 19.53], [-8.06, 12.13, 19.57], [-1.96, 5.22, 19.59], [-9.04, 10.43, 20.11], [0.01, 8.7, 21.18], [-3.01, 6.98, 21.16], [-3.03, 10.44, 22.21], [-1.08, 10.45, 22.78], [-0.94, 6.95, 22.81], [-3.99, 8.73, 22.73], [-6.01, 8.74, 6.57], [-9.02, 6.92, 6.57], [-5.93, 5.22, 6.58], [-3.97, 5.22, 7.09], [-0.96, 3.48, 8.19], [-6.99, 6.96, 8.19], [-6.99, 10.44, 9.29], [-2.02, 5.22, 9.8], [-4.95, 6.92, 9.81], [-7.97, 8.74, 9.81], [-1.01, 3.52, 13.07], [-7.04, 6.92, 13.07], [-3.95, 5.22, 13.08], [-8.01, 5.22, 13.59], [-8.01, 8.69, 14.69], [-5.0, 6.96, 14.69], [-1.99, 5.22, 15.78], [-0.03, 5.22, 16.3], [-8.99, 6.92, 16.3], [-5.98, 8.74, 16.3], [-8.07, 8.73, 19.58], [-5.05, 6.92, 19.57], [-7.99, 5.22, 19.6], [-6.02, 5.22, 20.12], [-6.03, 8.69, 21.17], [-0.01, 1.74, 21.2], [0.01, 5.22, 22.31], [-7.06, 10.4, 22.81], [-7.02, 6.9, 22.85], [-1.01, 3.54, 22.84], [-3.0, 3.52, 6.57], [-6.01, 12.13, 6.57], [-2.92, 10.44, 6.58], [-0.96, 10.44, 7.09], [-6.99, 13.91, 8.19], [-3.98, 12.18, 8.19], [-3.98, 5.22, 9.29], [-8.04, 5.22, 9.8], [-1.94, 1.7, 9.81], [-4.95, 3.52, 9.81], [-7.04, 13.96, 13.07], [-4.02, 12.13, 13.07], [-0.93, 10.44, 13.08], [-5.0, 10.44, 13.59], [-5.0, 3.48, 14.69], [-1.99, 1.74, 14.69], [-8.02, 5.22, 15.78], [-6.06, 5.22, 16.3], [-5.98, 12.13, 16.3], [-2.97, 3.52, 16.3], [-5.05, 3.53, 19.57], [-2.03, 1.71, 19.54], [-4.98, 10.44, 19.53], [-3.01, 10.44, 20.03], [-3.02, 3.48, 21.18], [-6.03, 12.17, 21.17], [-6.02, 5.22, 22.33], [-4.04, 5.24, 22.81], [-4.03, 12.12, 22.75], [-6.99, 13.94, 22.83], [-2.69, 10.43, 43.76], [-0.54, 9.68, 43.24], [-0.97, 1.48, 41.28], [-2.69, 10.43, 39.32], [-0.54, 9.68, 38.78], [-2.69, 10.43, 37.11], [-0.54, 9.68, 36.58], [-0.97, 1.48, 34.67], [-2.69, 10.43, 32.76], [-0.54, 9.68, 32.23], [-2.69, 10.43, 30.56], [-0.54, 9.68, 30.03], [-0.96, 1.48, 28.12], [-2.69, 10.44, 26.25], [-0.52, 9.66, 25.72], [-6.57, 9.68, 43.76], [-4.41, 8.93, 43.24], [-4.84, 11.17, 41.28], [-6.56, 9.68, 39.32], [-4.41, 8.94, 38.78], [-6.57, 9.68, 37.11], [-4.41, 8.94, 36.58], [-4.85, 11.17, 34.67], [-6.57, 9.68, 32.76], [-4.41, 8.94, 32.23], [-6.57, 9.68, 30.56], [-4.42, 8.94, 30.03], [-4.85, 11.18, 28.13], [-6.57, 9.68, 26.2], [-4.42, 8.96, 25.72], [-3.98, 6.7, 43.76], [-1.83, 5.95, 43.24], [-2.26, 8.19, 41.28], [-3.98, 6.7, 39.32], [-1.83, 5.95, 38.78], [-3.98, 6.7, 37.11], [-1.83, 5.96, 36.58], [-2.26, 8.19, 34.67], [-3.98, 6.7, 32.76], [-1.83, 5.95, 32.23], [-3.98, 6.7, 30.56], [-1.83, 5.95, 30.03], [-2.26, 8.18, 28.12], [-3.98, 6.68, 26.21], [-1.86, 5.93, 25.69], [-7.86, 5.95, 43.76], [-5.7, 5.21, 43.24], [-6.13, 7.45, 41.28], [-7.85, 5.95, 39.32], [-5.71, 5.21, 38.78], [-7.86, 5.96, 37.11], [-5.71, 5.21, 36.58], [-6.14, 7.45, 34.67], [-7.86, 5.96, 32.76], [-5.71, 5.21, 32.23], [-7.86, 5.96, 30.56], [-5.71, 5.21, 30.03], [-6.14, 7.44, 28.12], [-7.85, 5.97, 26.19], [-5.72, 5.2, 25.67], [-5.27, 13.41, 43.76], [-3.12, 2.22, 43.24], [-3.55, 4.46, 41.28], [-5.27, 13.41, 39.32], [-3.12, 2.23, 38.78], [-5.28, 13.41, 37.11], [-3.12, 2.23, 36.58], [-3.55, 4.46, 34.67], [-5.28, 13.41, 32.76], [-3.12, 2.23, 32.23], [-5.28, 13.41, 30.56], [-3.12, 2.23, 30.03], [-3.56, 4.46, 28.12], [-5.29, 13.41, 26.21], [-3.1, 2.22, 25.71], [-0.11, 7.44, 43.76], [-6.99, 11.92, 43.24], [-7.43, 14.16, 41.28], [-0.1, 7.44, 39.32], [-7.0, 11.92, 38.78], [-0.11, 7.45, 37.11], [-7.0, 11.92, 36.58], [-7.43, 14.16, 34.67], [-0.11, 7.45, 32.76], [-7.0, 11.92, 32.23], [-0.11, 7.45, 30.56], [-7.0, 11.92, 30.03], [-7.42, 14.16, 28.12], [-0.11, 7.46, 26.2], [-7.0, 11.95, 25.7], [-1.4, 3.72, 43.76], [-8.29, 8.19, 43.24], [-8.72, 10.43, 41.28], [-1.4, 3.72, 39.32], [-8.29, 8.19, 38.78], [-1.4, 3.72, 37.11], [-8.29, 8.19, 36.58], [-8.72, 10.43, 34.67], [-1.4, 3.72, 32.76], [-8.29, 8.19, 32.23], [-1.4, 3.72, 30.56], [-8.29, 8.19, 30.03], [-8.72, 10.43, 28.11], [-1.41, 3.71, 26.18], [-8.27, 8.2, 25.69]], "largest_force_eV_per_A": 0.045}, "notes_on_the_results": {"warnings": ["In the slab of Ho₂O₂Se, the elements' potentials have shifted from the bulk's by amounts that differ by 0.39 eV, and their mean places its edges."]}, "run_times": ["structure search with the learned potential PET-MAD and D3 (195 atoms): 187 s on 16 vCPUs (AMD EPYC).", "r²SCAN+rVV10 potentials and edges of a bulk crystal in our DFT code, 2 runs (5 to 10 atoms): 5 to 22 s each on 16 vCPUs (AMD EPYC).", "HSE06 band edges of a bulk crystal in our DFT code (10 atoms): 52 s on 16 vCPUs (AMD EPYC).", "HSE06 band edges of a bulk crystal in our DFT code (5 atoms): 34 s on 16 vCPUs (AMD EPYC).", "r²SCAN+rVV10 relaxation of a slab in our DFT code, 3 runs (90 to 195 atoms): 71 to 1,566 s each on 16 vCPUs (AMD EPYC, Intel Xeon).", "r²SCAN+rVV10 single point of a slab in our DFT code (195 atoms): 1,010 s on 60 vCPUs (AMD EPYC).", "r²SCAN+rVV10 single point of a slab in our DFT code, 2 runs (90 to 105 atoms): 107 to 129 s each on 16 vCPUs (AMD EPYC)."]}